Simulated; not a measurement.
{"series": "Selective deposition: each precursor on a layer of Hhfac [hexafluoroacetylacetone (enol)] on amorphous HfO₂ with 6.7 OH per nm²", "what_changes": "the precursor", "about": "These values are gathered from the members' own records, and the series may have further members that aren't given here. A pair of members is compared in the methods that have both. The methods disagree on it if two put it in opposite orders, each by more than any stated margin, and it's otherwise too close to tell if one is within that margin. Signs are counted likewise. A percentage is null where the mean size is within the margin. Agreement between methods doesn't show that they're right.", "quantities": [{"quantity": "the whole precursor's adsorption energy on the full layer, in eV", "methods_and_checks": ["Plane-wave PAW DFT on slabs in the DFT code. Learned potentials proposed the structures, r²SCAN+rVV10 converged them, and any other method is a single point on those. Energies have no zero-point terms. Each member has the fastest of its searched reactions, by transition-state theory at 250 °C and 10 Pa, so the sort can change along the series. A product can fall back until its by-product leaves, or until a further step uses it up, which is assumed to take a second. An H atom that splits off an arriving molecule on a metal is assumed not to return. The layer is one packing in a small periodic cell, on an ideal slab, and a missing molecule repeats in every cell. A real layer has a range of gaps, and boundaries and dirt, and can spread aside to make room. A co-reactant can also change it, as by hydrolysing a silane's remaining ligands. So these numbers don't say whether a real film grows. No barrier in a layer has been checked against a measurement. Forty cases on layers were searched again, from another seed and with twice the effort. In r²SCAN+rVV10, 76 bound states moved by 0.06 eV on average (5% of the binding), and three were lower by 0.2 to 0.9 eV. 126 reactions' tops moved by 0.15 eV (13% of their mean distance from the gas's level): 12 were lower by 0.2 to 1.3 eV, and 14 higher by 0.2 to 1.0. So the fastest rate at 250 °C moved over a hundredfold on 17 of 75 faces. Both searches share their potentials and their rules for sites, and can miss the same path. These are calculated steps on ideal slabs, and no forecast of whether or where a film grows, even where the methods agree. A rule that we built on such steps called 22 of 50 published cases of selective deposition rightly (44%), where always saying “no selectivity” gets 25."], "members": [{"member": "Hf(NMe₂)₄ [tetrakis(dimethylamido)hafnium]", "r²SCAN+rVV10": -0.68, "rev-vdW-DF2": -0.55, "optB88-vdW": -0.91, "HSE06-D3(BJ)": -0.59}, {"member": "HfCl₄ [hafnium tetrachloride]", "r²SCAN+rVV10": -0.48, "rev-vdW-DF2": -0.3, "optB88-vdW": -0.57, "HSE06-D3(BJ)": -0.44, "ωB97M-V": -0.48}, {"member": "HfCp(NMe₂)₃ [(cyclopentadienyl)tris(dimethylamido)hafnium]", "r²SCAN+rVV10": -0.75, "rev-vdW-DF2": -0.61, "optB88-vdW": -0.98, "HSE06-D3(BJ)": -0.61}], "agreement": {"margin": 0.1, "all methods": {"on_each_member's_sign": {"agree": 3, "disagree": 0}, "on_each_pair's_order": {"agree": 2, "disagree": 0, "too_close_to_tell": 1}}, "rev-vdW-DF2 against r²SCAN+rVV10": {"on_each_member's_sign": {"agree": 3, "disagree": 0}, "on_each_pair's_order": {"agree": 2, "disagree": 0, "too_close_to_tell": 1}, "mean_difference": 0.15, "mean_absolute_difference_as_percent_of_the_mean_size": 23.6, "mean_absolute_difference_in_changes_between_members_as_percent_of_their_mean_size": 18.5}, "optB88-vdW against r²SCAN+rVV10": {"on_each_member's_sign": {"agree": 3, "disagree": 0}, "on_each_pair's_order": {"agree": 2, "disagree": 0, "too_close_to_tell": 1}, "mean_difference": -0.183, "mean_absolute_difference_as_percent_of_the_mean_size": 28.8, "mean_absolute_difference_in_changes_between_members_as_percent_of_their_mean_size": 51.9}, "HSE06-D3(BJ) against r²SCAN+rVV10": {"on_each_member's_sign": {"agree": 3, "disagree": 0}, "on_each_pair's_order": {"agree": 2, "disagree": 0, "too_close_to_tell": 1}, "mean_difference": 0.09, "mean_absolute_difference_as_percent_of_the_mean_size": 14.1, "mean_absolute_difference_in_changes_between_members_as_percent_of_their_mean_size": 37.0}}}, {"quantity": "the energy of the fastest reaction's top on the full layer, from the reactants, in eV", "methods_and_checks": ["Plane-wave PAW DFT on slabs in the DFT code. Learned potentials proposed the structures, r²SCAN+rVV10 converged them, and any other method is a single point on those. Energies have no zero-point terms. Each member has the fastest of its searched reactions, by transition-state theory at 250 °C and 10 Pa, so the sort can change along the series. A product can fall back until its by-product leaves, or until a further step uses it up, which is assumed to take a second. An H atom that splits off an arriving molecule on a metal is assumed not to return. The layer is one packing in a small periodic cell, on an ideal slab, and a missing molecule repeats in every cell. A real layer has a range of gaps, and boundaries and dirt, and can spread aside to make room. A co-reactant can also change it, as by hydrolysing a silane's remaining ligands. So these numbers don't say whether a real film grows. No barrier in a layer has been checked against a measurement. Forty cases on layers were searched again, from another seed and with twice the effort. In r²SCAN+rVV10, 76 bound states moved by 0.06 eV on average (5% of the binding), and three were lower by 0.2 to 0.9 eV. 126 reactions' tops moved by 0.15 eV (13% of their mean distance from the gas's level): 12 were lower by 0.2 to 1.3 eV, and 14 higher by 0.2 to 1.0. So the fastest rate at 250 °C moved over a hundredfold on 17 of 75 faces. Both searches share their potentials and their rules for sites, and can miss the same path. These are calculated steps on ideal slabs, and no forecast of whether or where a film grows, even where the methods agree. A rule that we built on such steps called 22 of 50 published cases of selective deposition rightly (44%), where always saying “no selectivity” gets 25."], "members": [{"member": "Hf(NMe₂)₄ [tetrakis(dimethylamido)hafnium]", "note": "Hf(NMe₂)₄ → HfC₈H₂₄N₄(H)*, with what it took from the face in brackets. Somewhere on its path other bonds changed too, or an inhibitor was pushed up.", "r²SCAN+rVV10": 0.02, "rev-vdW-DF2": 0.44, "optB88-vdW": -0.05, "HSE06-D3(BJ)": 0.49}, {"member": "HfCl₄ [hafnium tetrachloride]", "note": "O–H* + HfCl₄ → O–HfCl₃* + HCl. Its top is a constrained structure, and no saddle. Somewhere on its path other bonds changed too, or an inhibitor was pushed up.", "r²SCAN+rVV10": -0.1, "rev-vdW-DF2": 0.4, "optB88-vdW": 0.11, "HSE06-D3(BJ)": -0.12, "ωB97M-V": -0.21}, {"member": "HfCp(NMe₂)₃ [(cyclopentadienyl)tris(dimethylamido)hafnium]", "note": "[C₅HF₆O₂]* + HfCp(NMe₂)₃ → NMe₂* + [C₅HF₆O₂]Hf(C₅H₅)(NMe₂)₂*, where the inhibitor's group is in square brackets. Its top is a constrained structure, and no saddle. Somewhere on its path other bonds changed too, or an inhibitor was pushed up.", "rev-vdW-DF2": 3.77, "optB88-vdW": 3.27, "HSE06-D3(BJ)": 4.03}]}, {"quantity": "the whole precursor's adsorption energy on the layer with one molecule missing, in eV", "methods_and_checks": ["Plane-wave PAW DFT on slabs in the DFT code. Learned potentials proposed the structures, r²SCAN+rVV10 converged them, and any other method is a single point on those. Energies have no zero-point terms. Each member has the fastest of its searched reactions, by transition-state theory at 250 °C and 10 Pa, so the sort can change along the series. A product can fall back until its by-product leaves, or until a further step uses it up, which is assumed to take a second. An H atom that splits off an arriving molecule on a metal is assumed not to return. The layer is one packing in a small periodic cell, on an ideal slab, and a missing molecule repeats in every cell. A real layer has a range of gaps, and boundaries and dirt, and can spread aside to make room. A co-reactant can also change it, as by hydrolysing a silane's remaining ligands. So these numbers don't say whether a real film grows. No barrier in a layer has been checked against a measurement. Forty cases on layers were searched again, from another seed and with twice the effort. In r²SCAN+rVV10, 76 bound states moved by 0.06 eV on average (5% of the binding), and three were lower by 0.2 to 0.9 eV. 126 reactions' tops moved by 0.15 eV (13% of their mean distance from the gas's level): 12 were lower by 0.2 to 1.3 eV, and 14 higher by 0.2 to 1.0. So the fastest rate at 250 °C moved over a hundredfold on 17 of 75 faces. Both searches share their potentials and their rules for sites, and can miss the same path. These are calculated steps on ideal slabs, and no forecast of whether or where a film grows, even where the methods agree. A rule that we built on such steps called 22 of 50 published cases of selective deposition rightly (44%), where always saying “no selectivity” gets 25."], "members": [{"member": "Hf(NMe₂)₄ [tetrakis(dimethylamido)hafnium]", "r²SCAN+rVV10": -0.99, "rev-vdW-DF2": -0.78, "optB88-vdW": -1.28, "HSE06-D3(BJ)": -0.95}, {"member": "HfCl₄ [hafnium tetrachloride]", "r²SCAN+rVV10": -1.62, "rev-vdW-DF2": -1.07, "optB88-vdW": -1.42, "HSE06-D3(BJ)": -1.64, "ωB97M-V": -1.8}, {"member": "HfCp(NMe₂)₃ [(cyclopentadienyl)tris(dimethylamido)hafnium]", "r²SCAN+rVV10": -1.02, "rev-vdW-DF2": -0.82, "optB88-vdW": -1.32, "HSE06-D3(BJ)": -1.0}], "agreement": {"margin": 0.1, "all methods": {"on_each_member's_sign": {"agree": 3, "disagree": 0}, "on_each_pair's_order": {"agree": 1, "disagree": 0, "too_close_to_tell": 2}}, "rev-vdW-DF2 against r²SCAN+rVV10": {"on_each_member's_sign": {"agree": 3, "disagree": 0}, "on_each_pair's_order": {"agree": 2, "disagree": 0, "too_close_to_tell": 1}, "mean_difference": 0.32, "mean_absolute_difference_as_percent_of_the_mean_size": 26.4, "mean_absolute_difference_in_changes_between_members_as_percent_of_their_mean_size": 55.6}, "optB88-vdW against r²SCAN+rVV10": {"on_each_member's_sign": {"agree": 3, "disagree": 0}, "on_each_pair's_order": {"agree": 1, "disagree": 0, "too_close_to_tell": 2}, "mean_difference": -0.13, "mean_absolute_difference_as_percent_of_the_mean_size": 21.8, "mean_absolute_difference_in_changes_between_members_as_percent_of_their_mean_size": 79.4}, "HSE06-D3(BJ) against r²SCAN+rVV10": {"on_each_member's_sign": {"agree": 3, "disagree": 0}, "on_each_pair's_order": {"agree": 2, "disagree": 0, "too_close_to_tell": 1}, "mean_difference": 0.0133, "mean_absolute_difference_as_percent_of_the_mean_size": 2.2, "mean_absolute_difference_in_changes_between_members_as_percent_of_their_mean_size": 9.5}}}, {"quantity": "the energy of the fastest reaction's top on the layer with one molecule missing, from the reactants, in eV", "methods_and_checks": ["Plane-wave PAW DFT on slabs in the DFT code. Learned potentials proposed the structures, r²SCAN+rVV10 converged them, and any other method is a single point on those. Energies have no zero-point terms. Each member has the fastest of its searched reactions, by transition-state theory at 250 °C and 10 Pa, so the sort can change along the series. A product can fall back until its by-product leaves, or until a further step uses it up, which is assumed to take a second. An H atom that splits off an arriving molecule on a metal is assumed not to return. The layer is one packing in a small periodic cell, on an ideal slab, and a missing molecule repeats in every cell. A real layer has a range of gaps, and boundaries and dirt, and can spread aside to make room. A co-reactant can also change it, as by hydrolysing a silane's remaining ligands. So these numbers don't say whether a real film grows. No barrier in a layer has been checked against a measurement. Forty cases on layers were searched again, from another seed and with twice the effort. In r²SCAN+rVV10, 76 bound states moved by 0.06 eV on average (5% of the binding), and three were lower by 0.2 to 0.9 eV. 126 reactions' tops moved by 0.15 eV (13% of their mean distance from the gas's level): 12 were lower by 0.2 to 1.3 eV, and 14 higher by 0.2 to 1.0. So the fastest rate at 250 °C moved over a hundredfold on 17 of 75 faces. Both searches share their potentials and their rules for sites, and can miss the same path. These are calculated steps on ideal slabs, and no forecast of whether or where a film grows, even where the methods agree. A rule that we built on such steps called 22 of 50 published cases of selective deposition rightly (44%), where always saying “no selectivity” gets 25."], "members": [{"member": "Hf(NMe₂)₄ [tetrakis(dimethylamido)hafnium]", "note": "O–H* + Hf(NMe₂)₄ → O–Hf(NMe₂)₃* + HNMe₂, where the product has changes beyond this equation (1 C–N bond formed with an inhibitor's C). Somewhere on its path other bonds changed too, or an inhibitor was pushed up.", "r²SCAN+rVV10": -0.95, "rev-vdW-DF2": -0.46, "optB88-vdW": -1.12, "HSE06-D3(BJ)": -0.48}, {"member": "HfCl₄ [hafnium tetrachloride]", "note": "O–H* + HfCl₄ → O–HfCl₃* + HCl.", "r²SCAN+rVV10": -0.84, "rev-vdW-DF2": -0.47, "optB88-vdW": -0.86, "HSE06-D3(BJ)": -0.75, "ωB97M-V": -0.99}, {"member": "HfCp(NMe₂)₃ [(cyclopentadienyl)tris(dimethylamido)hafnium]", "note": "O–H* + HfCp(NMe₂)₃ → O–Hf(C₅H₅)(NMe₂)₂* + HNMe₂. Its top is a constrained structure, and no saddle. Somewhere on its path other bonds changed too, or an inhibitor was pushed up.", "r²SCAN+rVV10": -0.18, "rev-vdW-DF2": 0.34, "optB88-vdW": -0.29, "HSE06-D3(BJ)": 0.14}], "agreement": {"margin": 0.1, "all methods": {"on_each_member's_sign": {"agree": 2, "disagree": 1}, "on_each_pair's_order": {"agree": 2, "disagree": 1}}, "rev-vdW-DF2 against r²SCAN+rVV10": {"on_each_member's_sign": {"agree": 2, "disagree": 1}, "on_each_pair's_order": {"agree": 2, "disagree": 0, "too_close_to_tell": 1}, "mean_difference": 0.46, "mean_absolute_difference_as_percent_of_the_mean_size": 70.1, "mean_absolute_difference_in_changes_between_members_as_percent_of_their_mean_size": 19.5}, "optB88-vdW against r²SCAN+rVV10": {"on_each_member's_sign": {"agree": 3, "disagree": 0}, "on_each_pair's_order": {"agree": 3, "disagree": 0}, "mean_difference": -0.1, "mean_absolute_difference_as_percent_of_the_mean_size": 15.2, "mean_absolute_difference_in_changes_between_members_as_percent_of_their_mean_size": 19.5}, "HSE06-D3(BJ) against r²SCAN+rVV10": {"on_each_member's_sign": {"agree": 2, "disagree": 1}, "on_each_pair's_order": {"agree": 2, "disagree": 1}, "mean_difference": 0.293, "mean_absolute_difference_as_percent_of_the_mean_size": 44.7, "mean_absolute_difference_in_changes_between_members_as_percent_of_their_mean_size": 49.4}}}]}